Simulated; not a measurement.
{"reaction": "WO2Cl2 + CH3C(O)OH → WO2(CH3C(O)O)Cl + HCl", "what": "Protolysis in the gas: the CH3C(O)O of CH3C(O)OH takes the place of Cl on W, and that leaves with its H.", "abbreviations": {"CH3C(O)O": "acetate"}, "about": "One reaction of two uncharged molecules in the gas. The first is a precursor for atomic layer or chemical vapour deposition, a fragment of one or the product of its earlier exchanges, and the other a co-reactant, etchant, by-product or radical that it may meet. Such reactions run where doses overlap, and are only analogues of those on a surface. The reaction was listed by rule, so the same pair may react faster in another way, and its molecules may never have been made. Each is taken as a monomer, though some, such as BH3 and many of Al's, dimerise. Formulas show which atoms are joined, and no multiple bonds.", "method": {"program": "PySCF 2.15.1, in Gaussian basis sets with density fitting. Elements beyond Kr have scalar-relativistic core potentials, and lighter ones no relativity.", "search": "The learned potential OrbMol-v2 searched each molecule's shapes, conformers and spins. It sought the path from random guesses with the bonds half made, and by drawing the free molecules together, and followed each saddle down on both sides. Isomers of one complex are taken to interconvert freely.", "structures": "The lowest few forms of each molecule and the lowest path's saddles were relaxed in ωB97X-D3(BJ), in def2-TZVP with def2-SVP on C and H. So were that path's intermediates, and the reactants' complex and the deepest one where the potential binds them by over 34 kJ/mol, in one whole spin. That functional also gave the harmonic vibrations (by finite differences), the dipoles, the Mayer bond orders and the Hirshfeld charges, whose free atoms are spherical, spin-restricted Hartree–Fock ones.", "energies": "Single points on those structures in def2-TZVPD, with no counterpoise correction. ωB97M-V is the main method, and each molecule has the spin that is lowest in it. Open shells are unrestricted, and so is a singlet saddle, pair's complex or molecule with a partly filled d shell, where ωB97X-D3(BJ) finds that lower. Those states were tested for stability only in that functional, from which the others start. The d⁰ molecules of Cr, Ru and Os were tested too, unless a doubt says otherwise, but are taken as open shells only where all four functionals prefer that by 8 kJ/mol or more, since exact exchange favours it. Other singlet molecules are restricted and untested. r²SCAN has no exact exchange, and usually puts barriers too low. Spin–orbit coupling is left out, but for the levels of free O, OH and halogen atoms, which are from separate first-order PBE0 runs in our DFT code.", "CCSD(T)": "On restricted Hartree–Fock orbitals with a frozen core, in def2-TZVPP, plus MP2's change on going to def2-QZVPP. It isn't extrapolated to a complete basis. Transition metals' outer s and p shells, and the d shells of Ga to Br and In to I, are correlated in these valence bases with no counterpoise correction, which overbinds their saddles and complexes (by up to 26 kJ/mol, or 39%, in a few tests in MP2).", "thermal_terms": "Ideal gases at 1 bar, of rigid rotors with unscaled harmonic vibrations, each in one conformer. The entropy of modes under about 100 cm⁻¹ is damped by Grimme's formula. All the methods share these terms.", "rates": "Transition-state theory from the free reactants over each saddle, with Eckart's tunnelling. That is in series with their meeting, as hard spheres 5 Å across, and with the products' parting, by detailed balance with such a meeting (or for a single product, with its falling apart at kT/h). They're forward rates, in the limit of high pressure, with any complex in a steady state. An error of 10 kJ/mol changes one eightfold at 300 °C. The shared entropies' error can be tenfold too, and isn't in the spread."}, "known_errors": ["Against measurements on small molecules, ωB97M-V missed three of our five marks. Its reaction enthalpies are off by 7 kJ/mol on average (8%) in 27 cases with no transition metal, which passed, and by 20 (24%) in 14 with one, which missed. Its 16 rates of abstraction are off threefold on average, which passed. Its 12 other rates are off twentyfold, and their changes between like cases by 106%, which missed. The worst are its only two of transition metals: Ti(NMe2)4 with NH3 is ten million times too slow, for no known reason, and Fe(CO)4 with H2, which changes spin, 20,000 times too fast. Its 20 activation energies are off by 7 kJ/mol (42%), which missed. In that order CCSD(T), which lacks that Ti case, is off by 6%, 16%, elevenfold, eightfold and 21%. Four more cases have no calculated rate. Nearly all the rates are of silanes and germanes, and none is of Mo, W, Ru, Rh or Ir, nor of an exchange between centres, a silylation, an addition to an oxo or a transfer of O.", "In 47 random cases with a rate, most of them small, a separate search from other random starts gave one over ten times higher in 1 (2%), by 300,000 times, and over ten times lower in 2.", "DFT refines only the potential's lowest saddle for a stage, unless that fails. "], "molecules": {"WO2Cl2": {"spin": "singlet", "reacting_bonds": ["W–Cl 2.25 Å, order 1.09"], "charges_e": ["W +0.78"], "dipole_D": 1.84, "symmetry_number": 2}, "CH3C(O)OH": {"spin": "singlet", "reacting_bonds": ["H–O 0.97 Å, order 0.95"], "dipole_D": 1.77, "symmetry_number": 1}, "WO2(CH3C(O)O)Cl": {"spin": "singlet", "reacting_bonds": ["W–O 2.11 Å, order 0.57; summed over that group's 2 donor atoms, 1.08"], "charges_e": ["W +0.80"], "dipole_D": 5.79, "symmetry_number": 1}, "HCl": {"spin": "singlet", "reacting_bonds": ["H–Cl 1.28 Å, order 0.99"], "dipole_D": 1.26, "symmetry_number": 1}}, "reaction_enthalpy_at_298_K_kJ_mol": {"ωB97M-V": -4.4, "PW6B95-D3(BJ)": 1.5, "PBE0-D3(BJ)": 5.0, "r²SCAN-D4": -0.6, "CCSD(T)": -8.3, "range": "13.3 kJ/mol, of values near zero", "signs": "differ"}, "of_which_zero_point_kJ_mol": -11.9, "reaction_entropy_at_298_K_J_mol_K": -27.9, "ωB97M-V_reaction_free_energy_at_1_bar_kJ_mol": {"100 °C": 6.4, "200 °C": 9.7, "300 °C": 12.9, "400 °C": 16.0}, "paths": [{"whole_spin": "singlet", "tries": 192, "path": "The lowest found. A lower one may exist.", "stages": [{"saddle_between": "the reactants' complex and the products' complex, by descents in DFT", "imaginary_mode_cm-1": "58i", "enthalpy_over_the_free_reactants_at_298_K_kJ_mol": {"ωB97M-V": 20.4, "PW6B95-D3(BJ)": 24.2, "PBE0-D3(BJ)": 23.4, "r²SCAN-D4": 17.9, "CCSD(T)": 19.5, "range": "6.3 kJ/mol, 30% of their mean size", "signs": "agree"}, "of_which_zero_point_kJ_mol": -6.9, "entropy_at_298_K_J_mol_K": -170.6, "parting": ["W–Cl 2.94 Å, order 0.26", "H–O 1.80 Å, order 0.07"], "forming": ["W–O 1.95 Å, order 0.77; summed over that group's 2 donor atoms, 0.83", "H–Cl 1.31 Å, order 0.89"], "charge_on_the_first_reactants_atoms_e": 0.02, "structure_Å": "W 0.00 0.00 0.00; Cl -1.83 -1.62 1.63; Cl -0.49 1.43 1.69; O 0.87 1.02 -1.03; O 1.12 -1.16 0.49; C -3.06 -1.00 -2.80; H -2.55 -0.41 -3.57; H -2.81 -2.06 -2.98; H -4.14 -0.85 -2.86; C -2.55 -0.59 -1.45; O -1.24 -0.78 -1.29; O -3.24 -0.14 -0.56; H -2.74 -0.94 0.98"}], "lowest_complexes_found": [{"what": "the reactants' complex", "enthalpy_over_the_free_reactants_at_298_K_kJ_mol": {"ωB97M-V": -66.9, "PW6B95-D3(BJ)": -63.3, "PBE0-D3(BJ)": -67.4, "r²SCAN-D4": -71.8, "range": "8.5 kJ/mol, 13% of their mean size", "signs": "agree"}, "entropy_at_298_K_J_mol_K": -171.6, "parting": ["W–Cl 2.31 Å, order 1.02", "H–O 1.00 Å, order 0.87"], "forming": ["W–O 2.22 Å, order 0.37", "H–Cl 4.33 Å, order 0.00"], "other_bonds_between_the_two": ["O–H 1.62 Å, order 0.12"], "charge_on_the_first_reactants_atoms_e": -0.21}]}], "rates": {"°C": [100, 200, 300, 400], "log10_rate_constant_cm3_per_molecule_and_s": {"ωB97M-V": [-18.3, -17.5, -17.0, -16.7], "PW6B95-D3(BJ)": [-18.8, -18.0, -17.4, -16.9], "PBE0-D3(BJ)": [-18.7, -17.9, -17.3, -16.9], "r²SCAN-D4": [-17.9, -17.3, -16.8, -16.5], "CCSD(T)": [-18.1, -17.4, -17.0, -16.6], "range": [0.9, 0.7, 0.6, 0.4]}, "ωB97M-V_log10_chance_per_collision": [-8.8, -8.1, -7.6, -7.3], "ωB97M-V_limited_at_300_°C_by": "a saddle", "ωB97M-V_tunnelling_factor_at_the_highest_saddle": [1.0, 1.0, 1.0, 1.0]}, "doubts": ["Some of these results are doubtful; see the notes after them."], "notes_on_the_results": {"doubts": ["DFT didn't confirm the potential's lowest saddle for a stage of the singlet path, so the one given is from its next, which was up to 39 kJ/mol higher."]}, "run_times": ["search over shapes, conformers and spins, with the learned potential OrbMol-v2, 4 runs (2 to 11 atoms): 10 to 39 s each on 4 vCPUs (AMD EPYC, Intel Xeon).", "ωB97X-D3(BJ) relaxations and vibrations, and single points in four functionals, in PySCF, 2 runs (5 to 11 atoms): 180 to 1,069 s each on 8 vCPUs (AMD EPYC).", "ωB97X-D3(BJ) relaxations and vibrations, and single points in four functionals, in PySCF, 2 runs (2 to 8 atoms): 8 to 142 s each on 4 vCPUs (AMD EPYC).", "search for a reaction's path, with the learned potential OrbMol-v2, 2 runs (13 atoms): 324 to 621 s each on 16 vCPUs (AMD EPYC).", "ωB97X-D3(BJ) saddle search and vibrations, and single points in four functionals, in PySCF (13 atoms): 6,808 s on 8 vCPUs (AMD EPYC).", "ωB97X-D3(BJ) relaxation of a complex, its vibrations, and single points in four functionals, in PySCF (13 atoms): 1,589 s on 8 vCPUs (AMD EPYC).", "CCSD(T) in a triple-zeta basis, and MP2 in that and a quadruple-zeta one, in PySCF (13 atoms): 3,870 s on 32 vCPUs (Intel Xeon).", "CCSD(T) in a triple-zeta basis, and MP2 in that and a quadruple-zeta one, in PySCF, 2 runs (5 to 8 atoms): 94 to 248 s each on 8 vCPUs (AMD EPYC).", "CCSD(T) in a triple-zeta basis, and MP2 in that and a quadruple-zeta one, in PySCF (11 atoms): 2,234 s on 16 vCPUs (Intel Xeon).", "CCSD(T) in a triple-zeta basis, and MP2 in that and a quadruple-zeta one, in PySCF (2 atoms): 4 s on 4 vCPUs (AMD EPYC)."]}